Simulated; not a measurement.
{"material": "Fm-3m Cu(111) on Pnma SnS(100)", "family": "metals on semiconductors and insulators", "design": {"substrate": "SnS", "film": "Cu", "fit": 1}, "method": "One abrupt interface between two stoichiometric slabs in vacuum, at 0 K, with the film strained to the substrate. Indices are on the axes of each space group's standard setting. Each crystal was relaxed beforehand in r²SCAN+rVV10 in VASP. The learned potential PET-MAD ranked its faces and endings, and with D3 chose the arrangement, and but for magnetic metals and some other magnets set the film's thinning and inner displacements and each slab's far face, which DFT holds as they are. r²SCAN+rVV10 in our DFT code (PAW, 480 eV, dipole correction) relaxed up to 6 Å on each side of the interface, and the same atoms of each slab alone, for up to three pairs of endings. The values are those of the pair with the highest work of separation less the cost of its two cuts, which is the potential's less what the bare slabs gain in DFT. Band edges are those of the unstrained bulk crystals in HSE06, plus any spin–orbit shift, lined up by the atoms' potentials in each slab's middle, and followed to the interface along any field there. The spin–orbit shifts of SnS are from r²SCAN in VASP.", "check_against_measurements": {"summary": "The barriers were compared with published measurements on 249 pairs, whatever face was measured and with a pair's two barriers related by its measured gap, and were 0.45 eV off for electrons and 0.53 for holes (root mean square), with the largest misses on wide gaps. Their differences between two substrates under one metal beat predicting none, though for electrons only narrowly without the gaps of over 5 eV, but those between two metals on one substrate didn't: they were 0.44 eV off against 0.38, though 70% of those measured at 0.2 eV or more had the right sign. The works were compared with those of 62 pairs, mostly from liquid drops on ceramics or glass and then raised by 28% (the median by which the solid metals' calculated surface energies exceed their liquids' measured surface tensions), and were 0.76 J/m² too high on average, most of all on nitrides, SiC and diamond, and their differences were worse than predicting none (1.04 against 0.54 J/m²). The dipole is unchecked. Where two metals' barriers were calculated to differ by 0.65 eV or more, the measured difference was typically a third of that, so a ranking of metals is the calculation's, and may not hold in real contacts. The 25 electron barriers that were calculated at 0.6 eV or less, with 1.5 eV or more for holes, were 0.5 eV too low on average. About a fifth of the library was added after this comparison: most of its magnets, ordered alloys and semimetals, every crystal of over 24 atoms, and those with Pr, Nd or a noble gas. Eleven electron barriers with those metals, seven of them Cr's, were then 0.77 eV off, or 0.43 without Cr on BN, which was 2.2 eV too low. Three more were stopped unfinished.", "properties": {"electron barrier": {"bar": "missed, with an error in a change of substrate of 0.63 eV, against a bar of 0.40 and 1.31 for predicting no change", "least_change_taken_as_resolved": "0.65 eV"}, "hole barrier": {"bar": "missed, with an error in a change of substrate of 0.80 eV, against a bar of 0.40 and 1.71 for predicting no change", "least_change_taken_as_resolved": "0.8 eV"}}, "failed": {"a barrier's change between two metals on one substrate": "an error of 0.44 eV, against a bar of 0.40 and 0.38 for predicting no change", "work of separation": "an error in a change of 1.04 J/m², against a bar of 0.45 and 0.54 for predicting no change"}}, "known_limit": "Against measurements of liquid metals on crystals with a gap, this method's works of separation did worse than predicting no change. They are those of ideal, clean faces, and can be many times the measured ones, above all on diamond, SiC and nitrides.", "warnings": ["Nothing tests how far the two crystals would react in time, or whether this interface could be grown. Other faces, endings or oxygen contents can give very different values."], "caution": "Some of these results are doubtful; see the notes after them.", "substrate": {"formula": "SnS", "space_group": "Pnma", "lattice_lengths_A": [11.164, 3.962, 4.426], "face": "(100)", "cells_in_the_ending": 1, "outer_planes_before_relaxing": "Sn, S at 0.3 Å, S at 2.6 Å, Sn at 2.9 Å", "on_the_relaxed_bare_face": "each element's outermost atom lies at a depth of 0.0 Å for Sn and 0.4 Å for S", "hse06_gap_eV": 1.13, "r2scan_rvv10_gap_without_spin_orbit_coupling_eV": 1.05, "spin_orbit_coupling_included": true, "bare_ionisation_energy_eV": 4.7, "bare_electron_affinity_eV": 3.57}, "film": {"formula": "Cu", "space_group": "Fm-3m", "lattice_lengths_A": [3.569, 3.569, 3.569], "face": "(111)", "cells_in_the_ending": 1, "outer_planes_before_relaxing": "Cu, Cu at 2.1 Å", "note": "The lattice lengths are the unstrained crystal's, and the bare levels the strained film's.", "bare_work_function_eV": 4.77}, "fit": "6 cells of Cu(111) on 2 of SnS(100), with [1-21] along [001], in 35.1 Å² and 68 atoms; the film is strained by +4.7% and +1.2% in the plane and −1.9% along its normal", "values": {"electron_barrier_eV": 0.31, "hole_barrier_eV": 0.82, "work_of_separation_J_per_m2": 1.1, "shortest_distance_across_A": 2.55, "interface_dipole_eV": 0.89}, "standard_errors": {}, "definitions": {"electron_barrier_eV": "The substrate's conduction edge less the Fermi level.", "hole_barrier_eV": "The Fermi level less the substrate's valence edge.", "work_of_separation_J_per_m2": "The energy to part the interface into two relaxed slabs, with the film still strained.", "shortest_distance_across_A": "The shortest distance between an atom of the substrate and one of the film.", "interface_dipole_eV": "How far joining raises the film's levels against the substrate's, from where a common vacuum level puts them."}, "search": ["the learned potential PET-MAD, with D3's dispersion, relaxed 32 placings, and has a work of separation of 1.30 J/m² for this one", "SnS ends, before relaxing and in one cell of its face, in Sn, S at 0.3 Å, S at 2.6 Å, Sn at 2.9 Å"], "other_endings": [], "bonding": "shortest distance across 2.55 Å (Cu–Sn, the film's atom first); contacts within 1.17 times their covalent radii and 0.7 Å of both atoms' shortest: Cu–Sn 11.4 per nm² at 2.55–2.93 Å, Cu–S 5.7 per nm² at 2.63–2.68 Å", "structure": {"cell_A": [[0.0, 4.426, 0.0], [-7.924, 0.0, 0.0], [0.0, 0.0, 46.08]], "symbols": "Sn S S Sn Sn S S Sn Sn S S Sn Sn S S Sn Sn S S Sn Sn S S Sn Sn S S Sn Sn S S Sn Cu Cu Cu Cu Cu Cu Cu Cu Cu Cu Cu Cu Cu Cu Cu Cu Cu Cu Cu Cu Cu Cu Cu Cu Cu Cu Cu Cu Cu Cu Cu Cu Cu Cu Cu Cu", "substrate_atoms": 32, "positions_from_the_learned_potential_A": [[-1.0, 3.97, 7.05], [-2.98, 2.23, 7.41], [-1.0, 0.01, 9.61], [-2.98, 1.74, 9.96], [-0.99, 2.77, 12.66], [-2.97, 0.07, 13.01], [-0.99, 2.28, 15.25], [-2.97, 0.56, 15.6], [-0.99, 3.87, 18.24], [-2.97, 2.14, 18.59], [-0.99, 4.36, 20.83], [-2.97, 1.66, 21.18], [-0.99, 2.75, 23.82], [-2.97, 0.06, 24.09], [-0.99, 2.28, 26.49], [-2.97, 0.52, 26.69], [-4.96, 3.97, 7.05], [-6.94, 2.23, 7.41], [-4.96, 0.01, 9.61], [-6.94, 1.74, 9.96], [-4.95, 2.77, 12.66], [-6.93, 0.07, 13.01], [-4.95, 2.28, 15.25], [-6.93, 0.56, 15.6], [-4.95, 3.87, 18.24], [-6.93, 2.14, 18.59], [-4.95, 4.36, 20.83], [-6.93, 1.66, 21.18], [-4.95, 2.75, 23.8], [-6.93, 0.04, 24.17], [-4.94, 2.28, 26.46], [-6.92, 0.52, 26.78], [-7.04, 3.43, 39.03], [-5.72, 2.72, 37.05], [-5.72, 4.22, 35.06], [-7.03, 3.51, 33.06], [-5.69, 2.82, 31.07], [-5.75, 4.33, 29.12], [-1.76, 3.43, 39.03], [-0.44, 2.72, 37.05], [-0.43, 4.22, 35.06], [-1.77, 3.52, 33.05], [-0.46, 2.82, 31.08], [-0.41, 4.33, 29.11], [-0.44, 1.21, 39.03], [-7.04, 0.51, 37.05], [-7.04, 2.01, 35.06], [-0.44, 1.31, 33.07], [-7.04, 0.61, 31.12], [-7.04, 2.12, 29.15], [-4.4, 3.43, 39.03], [-3.08, 2.72, 37.05], [-3.07, 4.22, 35.06], [-4.38, 3.52, 33.05], [-3.07, 2.8, 31.01], [-3.08, 4.33, 29.13], [-3.08, 1.21, 39.03], [-1.76, 0.51, 37.05], [-1.75, 2.01, 35.06], [-3.08, 1.31, 33.05], [-1.75, 0.63, 31.06], [-1.71, 2.14, 28.99], [-5.72, 1.21, 39.03], [-4.4, 0.51, 37.05], [-4.39, 2.01, 35.06], [-5.71, 1.31, 33.07], [-4.4, 0.63, 31.05], [-4.43, 2.14, 28.98]], "relaxed_positions_A": [[-1.0, 3.97, 7.05], [-2.98, 2.23, 7.41], [-1.0, 0.01, 9.61], [-2.98, 1.74, 9.96], [-0.99, 2.77, 12.66], [-2.97, 0.07, 13.01], [-0.99, 2.28, 15.25], [-2.97, 0.56, 15.6], [-0.99, 3.87, 18.24], [-2.97, 2.14, 18.59], [-0.99, 4.36, 20.83], [-2.97, 1.66, 21.18], [-0.99, 2.77, 23.78], [-2.97, 0.07, 24.04], [-1.01, 2.27, 26.44], [-2.98, 0.49, 26.66], [-4.96, 3.97, 7.05], [-6.94, 2.23, 7.41], [-4.96, 0.01, 9.61], [-6.94, 1.74, 9.96], [-4.95, 2.77, 12.66], [-6.93, 0.07, 13.01], [-4.95, 2.28, 15.25], [-6.93, 0.56, 15.6], [-4.95, 3.87, 18.24], [-6.93, 2.14, 18.59], [-4.95, 4.36, 20.83], [-6.93, 1.66, 21.18], [-4.96, 2.77, 23.78], [-6.94, 0.06, 24.11], [-4.95, 2.27, 26.44], [-6.94, 0.51, 26.75], [-7.03, 3.45, 39.11], [-5.71, 2.74, 37.13], [-5.71, 4.24, 35.14], [-7.03, 3.51, 33.12], [-5.69, 2.84, 31.11], [-5.74, 4.38, 29.15], [-1.75, 3.45, 39.11], [-0.43, 2.74, 37.13], [-0.43, 4.24, 35.14], [-1.76, 3.52, 33.11], [-0.45, 2.84, 31.11], [-0.4, 4.38, 29.15], [-0.43, 1.23, 39.11], [-7.04, 0.52, 37.13], [-7.03, 2.02, 35.14], [-0.44, 1.31, 33.14], [-7.03, 0.63, 31.17], [-7.03, 2.15, 29.18], [-4.39, 3.45, 39.11], [-3.07, 2.74, 37.13], [-3.07, 4.24, 35.14], [-4.38, 3.52, 33.11], [-3.07, 2.82, 31.05], [-3.07, 4.39, 29.15], [-3.07, 1.23, 39.11], [-1.75, 0.52, 37.13], [-1.75, 2.02, 35.14], [-3.07, 1.31, 33.12], [-1.74, 0.64, 31.11], [-1.7, 2.17, 29.03], [-5.71, 1.23, 39.11], [-4.39, 0.52, 37.13], [-4.39, 2.02, 35.14], [-5.7, 1.31, 33.13], [-4.4, 0.64, 31.1], [-4.43, 2.18, 29.01]], "largest_force_eV_per_A": 0.011}, "notes_on_the_results": {"warnings": ["The comparison with measurements had no search of the whole zone, and took every spin–orbit shift from r²SCAN, so it doesn't test how the edges of SnS are found here."]}, "run_times": ["structure search with the learned potential PET-MAD and D3 (68 atoms): 98 s on 16 vCPUs (AMD EPYC).", "r²SCAN+rVV10 potentials and edges of a bulk crystal in our DFT code (8 atoms): 8 s on 16 vCPUs (Intel Xeon).", "HSE06 band edges of a bulk crystal in our DFT code (8 atoms): 20 s on 16 vCPUs (Intel Xeon).", "r²SCAN+rVV10 relaxation of a slab in our DFT code, 3 runs (32 to 68 atoms): 31 to 144 s each on 16 vCPUs (AMD EPYC, Intel Xeon).", "r²SCAN+rVV10 single point of a slab in our DFT code, 3 runs (32 to 68 atoms): 30 to 156 s each on 16 vCPUs (AMD EPYC).", "HSE06 band edges of SnS, at listed points and over the zone, in our DFT code (8 atoms): 13 s on 16 vCPUs (AMD EPYC)."]}